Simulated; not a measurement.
{"series": "Single impacts of Ar at 15 eV on amorphous Al₂O₃, along the normal, aimed at a point 0.1 Å from the middle of the widest gap between the top atoms", "what_changes": "the surface's ending or coverage, and with it the atoms at the aim", "about": "These values are gathered from the members' own records, and the series may have further members that aren't given here. A pair of members is compared in the methods that have both. The methods disagree on it if two put it in opposite orders, each by more than any stated margin, and it's otherwise too close to tell if one is within that margin. Signs are counted likewise. A percentage is null where the mean size is within the margin. Agreement between methods doesn't show that they're right.", "quantities": [{"quantity": "the share of its energy that the projectile takes away, in %", "methods_and_checks": ["Each value is from one trajectory of a neutral atom into a slab at rest, by Born–Oppenheimer dynamics in VASP in the functional that is named. It hasn't been checked against measurements. The periodic cells are small, which can change what leaves and the damage. Such cells were tested against much larger ones with Ar, on a learned potential. Where either cell lost an atom off its top, both lost as many in about 70%. The counts of broken bonds differed by 28% of their mean. Bonds are judged by distance."], "members": [{"member": "a rearranged form of amorphous Al₂O₃ with F", "note": "In r²SCAN: The Ar is reflected, and keeps 1.88 eV (12.5% of its energy). Nothing else leaves within 209 fs. No bond is left broken or new.", "r²SCAN": 12.5}, {"member": "bare amorphous Al₂O₃", "note": "In r²SCAN: The Ar is reflected, and keeps 2.54 eV (17.0% of its energy). Nothing else leaves within 252 fs. Once relaxed, atoms of the slab that have moved by over 1 Å: none. The furthest move is 0.56 Å. Bonds between its remaining atoms that are broken: none. New ones: 1 Al–O (2.17 Å). That is only a rearrangement, within 0.2 eV of the untouched slab's energy.", "r²SCAN": 17.0}]}, {"quantity": "the projectile's greatest depth beneath the top layer of Al atoms, in Å", "methods_and_checks": ["Each value is from one trajectory of a neutral atom into a slab at rest, by Born–Oppenheimer dynamics in VASP in the functional that is named. It hasn't been checked against measurements. That layer's height is the one above which the slab at rest has about one such atom per 30 Å²."], "members": [{"member": "a rearranged form of amorphous Al₂O₃ with F", "note": "Its highest Al, which is bonded to 3 O and 1 F, lies 0.9 Å above that layer, and its highest atom of any kind 2.3 Å.", "r²SCAN": -0.97}, {"member": "bare amorphous Al₂O₃", "note": "Its highest Al, which is bonded to 3 O, lies 0.8 Å above that layer, and its highest atom of any kind 1.3 Å.", "r²SCAN": -0.26}]}, {"quantity": "the greatest kinetic energy of any of the slab's atoms, in eV", "methods_and_checks": ["Each value is from one trajectory of a neutral atom into a slab at rest, by Born–Oppenheimer dynamics in VASP in the functional that is named. It hasn't been checked against measurements."], "members": [{"member": "a rearranged form of amorphous Al₂O₃ with F", "r²SCAN": 3.9}, {"member": "bare amorphous Al₂O₃", "r²SCAN": 4.66}]}, {"quantity": "the potential energy at the step with the greatest force on the projectile, in eV", "methods_and_checks": ["Single points in VASP on structures from one r²SCAN trajectory for each member, counted from the slab at rest and the projectile far away. All the methods share those structures, and what an impact leaves is partly chance, so their agreement doesn't make a jump between members a trend. No such energy has been checked against a measurement."], "members": [{"member": "a rearranged form of amorphous Al₂O₃ with F", "r²SCAN": 9.17, "r²SCAN+rVV10": 9.02, "PBEsol": 8.79, "RPBE": 9.94}, {"member": "bare amorphous Al₂O₃", "r²SCAN": 5.6, "r²SCAN+rVV10": 5.44, "PBEsol": 5.28, "RPBE": 6.16}], "agreement": {"margin": 0.2, "all methods": {"on_each_member's_sign": {"agree": 2, "disagree": 0}, "on_each_pair's_order": {"agree": 1, "disagree": 0}}, "r²SCAN+rVV10 against r²SCAN": {"on_each_member's_sign": {"agree": 2, "disagree": 0}, "on_each_pair's_order": {"agree": 1, "disagree": 0}, "mean_difference": -0.155, "mean_absolute_difference_as_percent_of_the_mean_size": 2.1, "mean_absolute_difference_in_changes_between_members_as_percent_of_their_mean_size": 0.3}, "PBEsol against r²SCAN": {"on_each_member's_sign": {"agree": 2, "disagree": 0}, "on_each_pair's_order": {"agree": 1, "disagree": 0}, "mean_difference": -0.35, "mean_absolute_difference_as_percent_of_the_mean_size": 4.7, "mean_absolute_difference_in_changes_between_members_as_percent_of_their_mean_size": 1.7}, "RPBE against r²SCAN": {"on_each_member's_sign": {"agree": 2, "disagree": 0}, "on_each_pair's_order": {"agree": 1, "disagree": 0}, "mean_difference": 0.665, "mean_absolute_difference_as_percent_of_the_mean_size": 9.0, "mean_absolute_difference_in_changes_between_members_as_percent_of_their_mean_size": 5.9}}}]}